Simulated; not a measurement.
{"property": "segregation of a dopant, solute or vacancy to a planar fault", "host": "ZnSe", "host_structure": "zinc-blende", "fault": "intrinsic stacking fault on (1 1 1)", "guest": "interstitial Cu, at a charge of +1", "series": ["Interstitials at the intrinsic stacking fault on (1 1 1) in zinc-blende ZnSe"], "definition": "A segregation energy is that of the cell with the guest at a site, less that with it at the reference, 11.1 Å from the fault's middle. A negative one means that the fault binds the guest. The cell has a uniform background of opposite charge, and no free carriers. The record is for this charge alone, which needn't be the stable one. The fault is polar: in r²SCAN an electron's potential energy steps by +0.013 eV across it, as the height rises towards the cation face. So a positive guest lies 0.013 eV higher anywhere below the fault, until free carriers screen the step. Its energies are shifted to count from the crystal on the other side, with the repeated cell's own field taken out. Every method takes r²SCAN's step, so they agree more than they otherwise would.", "method": "r²SCAN, with plane waves and PAW, in a fixed periodic cell of 192 sites, in which the faults lie 26 Å apart and the guest 13.9 Å from its images. The learned potential PET-MAD, which knows no charge, relaxed 28 starts, in the empty spheres and bonds near the fault and far from it. r²SCAN relaxed every atom from 20 starts, among them the potential's lowest forms, shaken and without symmetry. The plane waves faded out smoothly about a cutoff of 450 eV, with Gaussian smearing of 0.01 eV, and energies are taken to zero width. The k-mesh was 2×2×1, shifted off Γ. The DFT code's search for lower electronic states ran on each final structure, and included magnetic ones. HSE06 and PBEsol repeated the main sites as single points on r²SCAN's structures, at 360 and 360 eV. The structures were scaled by 0.994 for PBEsol, which brings the pure host to that functional's own volume. There is no spin–orbit coupling, and no vibration or temperature. Neighbours are listed out to 2.99 Å, or to 1.22 times the nearest one's distance if that is more.", "known_errors": "No segregation energy has been checked against a measurement. Wider or longer cells moved ten guests' energies by 0.003 eV (3%) on average, and at most by 0.019. A search with about three times the starts, and harder shakes, changed one of 32 cases drawn at random by over 0.01 eV: an interstitial H, by 0.08. None of those guests had a lone pair.", "segregation_energy_on_the_lowest_site_found_in_the_fault's_own_layers_eV": {"r2SCAN": 0.006, "HSE06": 0.112, "PBEsol": 0.034}, "agreement": "A method is within 0.01 of zero, so the sign is unsure. They span 0.106, or 209% of their mean size.", "lowest_site_near_the_fault": {"height_ang": 5.31, "segregation_energy_eV": {"r2SCAN": -0.003, "HSE06": -0.005, "PBEsol": -0.002}}, "sites": [{"height_ang": -0.26, "segregation_energy_eV": {"r2SCAN": 0.006, "HSE06": 0.112, "PBEsol": 0.034}, "r2SCAN": {"neighbours_ang": "3 Se at 2.383, 3 Zn at 2.552", "bader_charge_e": 0.33, "gap_on_a_mesh_that_misses_the_band_edges_eV": 2.47}}, {"height_ang": 1.66, "segregation_energy_eV": {"r2SCAN": 0.055}, "r2SCAN": {"neighbours_ang": "1 Se at 2.359, 2 Se at 2.399, 1 Zn at 2.456, 2 Zn at 2.529", "bader_charge_e": 0.32, "gap_on_a_mesh_that_misses_the_band_edges_eV": 2.51}}, {"height_ang": 3.0, "segregation_energy_eV": {"r2SCAN": 0.016}, "r2SCAN": {"neighbours_ang": "3 Se at 2.382, 3 Zn at 2.555", "bader_charge_e": 0.33, "gap_on_a_mesh_that_misses_the_band_edges_eV": 2.46}}, {"height_ang": -4.53, "segregation_energy_eV": {"r2SCAN": 0.005}, "r2SCAN": {"neighbours_ang": "1 Se at 2.479, 3 Se at 2.493, 3 Zn at 2.888, 3 Zn at 2.915", "bader_charge_e": 0.39, "gap_on_a_mesh_that_misses_the_band_edges_eV": 2.47}}, {"height_ang": 5.31, "segregation_energy_eV": {"r2SCAN": -0.003, "HSE06": -0.005, "PBEsol": -0.002}, "r2SCAN": {"neighbours_ang": "1 Se at 2.483, 3 Se at 2.493, 3 Zn at 2.892, 3 Zn at 2.908", "bader_charge_e": 0.39, "gap_on_a_mesh_that_misses_the_band_edges_eV": 2.49}}, {"height_ang": -11.07, "role": "the reference", "stands_at_eV": 0.013, "r2SCAN": {"neighbours_ang": "1 Se at 2.481, 3 Se at 2.493, 3 Zn at 2.890, 3 Zn at 2.910", "bader_charge_e": 0.39, "gap_on_a_mesh_that_misses_the_band_edges_eV": 2.43}}, {"height_ang": 11.85, "segregation_energy_eV": {"r2SCAN": 0.0}, "r2SCAN": {"neighbours_ang": "1 Se at 2.481, 3 Se at 2.494, 3 Zn at 2.889, 3 Zn at 2.910", "bader_charge_e": 0.39, "gap_on_a_mesh_that_misses_the_band_edges_eV": 2.44}}], "clean_fault_r2SCAN": {"energy_mJ_per_m2": 18.9, "expansion_along_the_normal_ang": 0.024, "volume_for_each_site_ang3": 22.77}, "perfect_crystal_r2SCAN": {"space_group": "F-43m (216)", "unstrained_cell_to_which_the_indices_refer": {"a_ang": 5.667, "b_ang": 5.667, "c_ang": 5.667, "alpha": 90.0, "beta": 90.0, "gamma": 90.0}, "bulk_modulus_at_fixed_shape_and_sites_GPa": 65, "unstrained_gap_eV": 1.88}, "structures_r2SCAN": {"about": "The atoms are those nearest the guest, in Å from it, with z along the fault's normal.", "cell_ang": [[12.021, -6.94, 0.0], [0.0, 13.88, 0.0], [0.0, 0.0, 26.197]], "at_a_height_of_-0.26_ang": ["Cu 0.000 0.000 0.000", "Se -2.058 1.188 -0.181", "Se 0.000 -2.376 -0.181", "Se 2.057 1.188 -0.181", "Zn 2.120 -1.224 0.720", "Zn -2.120 -1.224 0.720", "Zn 0.000 2.448 0.720", "Zn -2.016 1.164 -2.675", "Zn 0.000 -2.328 -2.675", "Zn 2.016 1.164 -2.675", "Se 2.012 -1.162 3.148", "Se -2.012 -1.162 3.148", "Se 0.000 2.324 3.148", "Se -2.006 -1.158 -3.445", "Se 0.000 2.316 -3.446", "Se 2.006 -1.158 -3.445"], "at_the_reference": ["Cu 0.000 0.000 0.000", "Se 0.000 0.000 -2.481", "Se 0.000 2.346 0.846", "Se 2.031 -1.173 0.846", "Se -2.032 -1.173 0.845", "Zn -2.049 -1.183 -1.661", "Zn 0.000 2.365 -1.661", "Zn 2.048 -1.183 -1.661", "Zn 2.048 1.182 1.695", "Zn 0.000 -2.365 1.695", "Zn -2.048 1.182 1.695"]}, "run_times": ["r²SCAN relaxation of the perfect crystal, in the DFT code (2 atoms): 9 s on 8 vCPUs (AMD EPYC).", "r²SCAN relaxation of a fault, with single points of it and of the perfect crystal, in the DFT code, 2 runs (16 to 28 atoms): 96 to 167 s each on 16 vCPUs (AMD EPYC).", "a search of a guest's sites and forms on the learned potential PET-MAD (192 atoms): 256 s on 16 vCPUs (AMD EPYC).", "r²SCAN runs of the wide cell without a guest, in the DFT code, 2 runs (192 atoms): 76 to 373 s each on 16 vCPUs (AMD EPYC, Intel Xeon).", "r²SCAN relaxation and single point of a guest at one site, in the DFT code, 20 runs (193 atoms): 977 to 3,388 s each on 16 vCPUs (AMD EPYC, Intel Xeon).", "HSE06 single points on r²SCAN's structures, in the DFT code (193 atoms): 4,187 s on 32 vCPUs (Intel Xeon).", "PBEsol search for the perfect crystal's volume, in the DFT code (2 atoms): 4 s on 8 vCPUs (AMD EPYC).", "PBEsol single points on r²SCAN's structures, in the DFT code, 3 runs (193 atoms): 269 to 336 s each on 16 vCPUs (AMD EPYC, Intel Xeon)."]}